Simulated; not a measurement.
{"series": "Adsorption of SiMe3Cl on bixbyite Y₂O₃(111)", "what_changes": "how the surface is ended", "about": "These values are gathered from the members' own records, and the series may have further members that aren't given here. A pair of members is compared in the methods that have both. The methods disagree on it if two put it in opposite orders, each by more than any stated margin, and it's otherwise too close to tell if one is within that margin. Signs are counted likewise. A percentage is null where the mean size is within the margin. Agreement between methods doesn't show that they're right.", "quantities": [{"quantity": "adsorption energy, in eV", "methods_and_checks": ["Plane-wave PAW DFT, with one adsorbate in a periodic slab's cell. A learned potential proposed the poses, r²SCAN+rVV10 relaxed the best, and the other functionals took its lowest structure, which they relaxed again on metals and left as it was elsewhere, so another form may be lower in them. Each value is for the lowest structure found in which the adsorbate stays whole, counted from the clean slab and the free adsorbate, and is negative for binding. A member that reacted in every start, or in effect in its lowest structure, is missing. Reactions weren't searched for and no barrier was calculated, so a member with no remark on a lower product may be only metastable too. Members can also differ in their cell, as each one's coverage shows, and unlike surfaces in their slab's thickness and in how fully they're ended."], "members": [{"member": "bare bixbyite Y₂O₃(111)", "note": "0.5 per nm²; Cl bonded to the surface's Y at 3.10 Å; the search also met a lower product of a reaction, at -3.74 eV in r²SCAN+rVV10; its class is unchecked against measurements", "r²SCAN+rVV10": -1.08, "rev-vdW-DF2": -0.96, "RPBE-D3": -0.92, "HSE06-D3": -1.22, "ωB97M-V": -1.17}, {"member": "fluorinated bixbyite Y₂O₃(111), with 3.1 bridging F per nm²", "note": "0.5 per nm²; Cl bonded to the surface's Y at 3.12 Å; the search also met a lower product of a reaction, at -2.12 eV in r²SCAN+rVV10; its class is unchecked against measurements", "r²SCAN+rVV10": -0.92, "rev-vdW-DF2": -0.82, "RPBE-D3": -0.85, "HSE06-D3": -1.14, "ωB97M-V": -0.95}, {"member": "fluorinated bixbyite Y₂O₃(111), with 9.3 F per nm²", "note": "0.5 per nm²; Cl bonded to the surface's Y at 2.97 Å; the search also met a lower product of a reaction, at -1.96 eV in r²SCAN+rVV10; its class is unchecked against measurements", "r²SCAN+rVV10": -0.62, "rev-vdW-DF2": -0.51, "RPBE-D3": -0.49, "HSE06-D3": -0.74, "ωB97M-V": -0.64}, {"member": "hydroxylated bixbyite Y₂O₃(111), with 3.1 bridging OH per nm²", "note": "0.5 per nm²; Cl bonded to the surface's Y at 3.12 Å; the search also met a lower product of a reaction, at -3.09 eV in r²SCAN+rVV10; its class is unchecked against measurements", "r²SCAN+rVV10": -0.75, "rev-vdW-DF2": -0.62, "RPBE-D3": -0.69, "HSE06-D3": -0.9, "ωB97M-V": -0.79}], "agreement": {"margin": 0.05, "all methods": {"on_each_member's_sign": {"agree": 4, "disagree": 0}, "on_each_pair's_order": {"agree": 6, "disagree": 0}}, "rev-vdW-DF2 against r²SCAN+rVV10": {"on_each_member's_sign": {"agree": 4, "disagree": 0}, "on_each_pair's_order": {"agree": 6, "disagree": 0}, "mean_difference": 0.115, "mean_absolute_difference_as_percent_of_the_mean_size": 13.6, "mean_absolute_difference_in_changes_between_members_as_percent_of_their_mean_size": 6.5}, "RPBE-D3 against r²SCAN+rVV10": {"on_each_member's_sign": {"agree": 4, "disagree": 0}, "on_each_pair's_order": {"agree": 6, "disagree": 0}, "mean_difference": 0.105, "mean_absolute_difference_as_percent_of_the_mean_size": 12.5, "mean_absolute_difference_in_changes_between_members_as_percent_of_their_mean_size": 23.2}, "HSE06-D3 against r²SCAN+rVV10": {"on_each_member's_sign": {"agree": 4, "disagree": 0}, "on_each_pair's_order": {"agree": 6, "disagree": 0}, "mean_difference": -0.157, "mean_absolute_difference_as_percent_of_the_mean_size": 18.7, "mean_absolute_difference_in_changes_between_members_as_percent_of_their_mean_size": 20.0}, "ωB97M-V against r²SCAN+rVV10": {"on_each_member's_sign": {"agree": 4, "disagree": 0}, "on_each_pair's_order": {"agree": 6, "disagree": 0}, "mean_difference": -0.045, "mean_absolute_difference_as_percent_of_the_mean_size": 5.3, "mean_absolute_difference_in_changes_between_members_as_percent_of_their_mean_size": 14.2}}}]}